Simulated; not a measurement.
{"formula": "Rb2BeH4", "space_group": "Pnma", "property": "effective masses", "method": {"name": "r²SCAN without spin–orbit coupling or phonons, as the bare bands' conductivity masses, averaged over each edge's carriers at 300 K", "program": "The DFT code and BoltzTraP2 26.3.1", "known_error": "We have no test on bands as narrow as its holes', whose masses depend strongly on the functional, and whose real carriers often hop as small polarons, while in our tests the electrons' masses of 12 semiconductors were 8% off HSE06's."}, "notes": ["A carrier's mass is the harmonic mean over directions.", "The distance to the next band is the least at one k-point, among the states within 0.1 eV of the edge.", "Coordinates of k are in the reciprocal axes of the conventional cell.", "The remaining notes are on the crystal's structure and ground state.", "The gap in r²SCAN is typically 20 to 30% too narrow, by our tests."], "values": {"electron_mass_mₑ": 0.79, "electron_masses_by_direction_mₑ": {"along b": 0.59, "along a": 0.65, "along c": 1.8}, "electron_density_of_states_mass_mₑ": 1.7, "effective_density_of_conduction_states_at_300_K_per_cm3": 5.3e+19, "conduction_bottom_at": "near k = (0, 0.39, 0)", "distance_to_the_next_conduction_band_eV": 0.0, "hole_mass_mₑ": 3.8, "hole_masses_by_direction_mₑ": {"along a": 1.9, "along c": 6.0, "along b": 11}, "hole_density_of_states_mass_mₑ": 8.3, "effective_density_of_valence_states_at_300_K_per_cm3": 6e+20, "valence_top_at": "near k = (0, 0.17, 0.35)", "distance_to_the_next_valence_band_eV": 0.0}, "structure": {"cell": {"a": 7.934, "b": 5.773, "c": 10.103}, "sites": [["Rb", "4c", 0.0158, 0.25, 0.1823], ["Rb", "4c", 0.344, 0.25, 0.9033], ["Be", "4c", 0.2524, 0.25, 0.585], ["H", "4c", 0.1947, 0.25, 0.4473], ["H", "4c", 0.436, 0.25, 0.5946], ["H", "8d", 0.1862, 0.0438, 0.6504]], "relaxed_in": "r²SCAN", "starting_structure": "a guess, made by putting other elements into another crystal's structure, and relaxing or resizing it with learned potentials"}, "ground_state": {"method": "r²SCAN", "program": "dft", "energy_above_hull_meV_per_atom": 0, "magnetic_order": "none"}, "run_times": {"this_property": ["r²SCAN single point with band energies, 6 runs (28 atoms, 24 k-points): from 9 s (bands at 30 k-points) to 22 s (bands at 320 k-points) on 16 vCPUs, summing to 88 s.", "r²SCAN single point with band energies (28 atoms, 24 k-points, bands at 2 k-points): 17 s on 4 vCPUs (Intel Xeon).", "BoltzTraP2, band interpolation and Boltzmann transport (28 atoms, 14 bands, 628 irreducible k-points): 12 s on 4 vCPUs (Intel Xeon).", "Together these used 25 vCPU-minutes."]}}